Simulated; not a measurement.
{"material": "amorphous Al₃₇Ta₃₂Si₃₁ oxide", "family": "silicate, aluminate and oxynitride glasses", "design": {"Al": 37, "Mg": 0, "Sr": 0, "La": 0, "Y": 0, "Sc": 0, "Ta": 32, "Ti": 0, "nitrogen": 0}, "nominal_atomic_percent": {"Al": 12.44, "Ta": 10.76, "Si": 10.42, "O": 66.39}, "method": "One small cell of this glass, which a learned potential quenched from the melt. r²SCAN in the DFT code relaxed the atoms without spin, in a cell whose volume the potential had set, and HSE06 was run on the result. A gap lies between a cell's highest filled and lowest empty levels at Γ, so tail and defect states count. The formation energy is from the elements' crystals and O₂ and N₂ molecules, with no correction. The quench is many orders of magnitude faster than any real melt's, and the glass has no hydrogen or pores, so a deposited film may be denser or lighter. This composition may crystallise or unmix when it is really melted.", "check_against_measurements": "None of these values has been checked against measurements.", "atoms_in_the_cell": {"Al": 10, "O": 51, "Si": 8, "Ta": 8}, "shows_crystalline_order": false, "formation_energy_ev_per_atom": -2.997, "r2scan_gap_ev": 3.995, "hse06_gap_ev": 5.103, "relaxation": {"converged": true, "steps": 8, "energy_change_ev": -0.183, "largest_force_left_ev_per_angstrom": 0.036}, "structure_from_the_learned_potential": {"cubic_cell_side_angstrom": 10.461, "positions_angstrom": {"Al": [[9.339, 0.177, 8.29], [9.731, 5.682, 3.234], [9.26, 0.012, 0.565], [10.223, 5.621, 9.106], [9.122, 2.791, 0.122], [8.101, 7.916, 9.504], [4.485, 5.052, 2.319], [5.139, 2.659, 4.233], [5.968, 2.634, 1.223], [1.17, 3.654, 10.085]], "O": [[1.329, 8.278, 6.271], [2.854, 5.078, 1.74], [9.964, 3.883, 9.358], [6.291, 0.928, 1.806], [0.41, 10.031, 1.097], [5.582, 5.529, 1.046], [3.033, 5.712, 6.468], [9.035, 6.515, 10.006], [3.817, 7.897, 8.296], [4.849, 6.118, 3.613], [2.911, 10.027, 9.987], [3.957, 8.113, 5.039], [8.127, 9.727, 1.775], [0.028, 6.226, 7.527], [0.501, 6.272, 2.181], [5.113, 3.404, 2.603], [0.362, 0.116, 7.409], [5.524, 5.774, 6.948], [4.142, 1.237, 4.32], [1.844, 1.947, 3.2], [6.478, 7.681, 5.102], [4.911, 2.763, 10.374], [6.855, 2.207, 4.183], [5.414, 8.563, 2.78], [8.288, 5.699, 2.206], [5.494, 9.712, 10.126], [4.154, 3.89, 8.048], [2.926, 9.901, 7.118], [9.575, 1.177, 4.025], [4.383, 1.303, 8.337], [7.536, 3.496, 0.67], [9.862, 6.309, 4.811], [9.23, 1.283, 9.688], [8.989, 1.587, 1.683], [7.117, 7.612, 8.07], [2.331, 7.579, 0.92], [2.412, 2.704, 9.499], [8.134, 5.619, 6.7], [7.018, 7.714, 0.447], [1.275, 5.469, 10.173], [5.629, 9.548, 7.123], [7.408, 9.973, 4.529], [1.704, 0.134, 4.99], [4.623, 3.763, 5.436], [8.045, 0.111, 7.168], [8.974, 8.137, 6.406], [10.048, 3.963, 3.554], [0.342, 3.002, 1.015], [9.019, 9.366, 9.564], [6.997, 5.242, 9.112], [2.88, 10.098, 2.631]], "Si": [[4.334, 4.69, 6.682], [1.734, 6.078, 1.221], [2.714, 0.723, 3.872], [1.445, 9.936, 6.448], [3.969, 2.68, 9.098], [9.445, 6.567, 6.315], [5.223, 7.571, 4.117], [6.919, 6.005, 7.693]], "Ta": [[7.8, 0.873, 3.346], [6.304, 9.32, 1.31], [4.368, 9.885, 8.479], [3.063, 7.599, 6.613], [0.051, 2.379, 2.863], [7.343, 5.562, 0.6], [7.307, 9.082, 6.26], [2.14, 9.432, 1.041]]}}, "structure_relaxed_by_dft": {"cubic_cell_side_angstrom": 10.461, "positions_angstrom": {"Al": [[9.365, 0.185, 8.274], [9.737, 5.63, 3.232], [9.253, 0.029, 0.557], [10.216, 5.622, 9.1], [9.113, 2.79, 0.117], [8.137, 7.909, 9.522], [4.474, 5.052, 2.351], [5.175, 2.645, 4.251], [5.955, 2.616, 1.244], [1.161, 3.652, 10.086]], "O": [[1.321, 8.323, 6.274], [2.869, 5.096, 1.711], [9.957, 3.885, 9.35], [6.288, 0.908, 1.804], [0.415, 10.131, 1.13], [5.602, 5.558, 1.116], [3.041, 5.666, 6.433], [9.038, 6.497, 10.019], [3.724, 7.897, 8.254], [4.782, 6.119, 3.664], [2.836, 10.049, 9.951], [3.939, 8.134, 5.072], [8.114, 9.715, 1.749], [0.046, 6.236, 7.525], [0.498, 6.228, 2.175], [5.095, 3.399, 2.625], [0.369, 0.164, 7.359], [5.513, 5.826, 6.943], [4.177, 1.22, 4.338], [1.891, 1.97, 3.205], [6.464, 7.711, 5.098], [4.894, 2.813, 10.407], [6.896, 2.199, 4.114], [5.385, 8.531, 2.763], [8.286, 5.682, 2.216], [5.407, 9.675, 10.171], [4.189, 3.894, 8.058], [2.945, 9.99, 7.094], [9.589, 1.157, 3.999], [4.415, 1.294, 8.415], [7.524, 3.506, 0.666], [9.884, 6.218, 4.83], [9.198, 1.284, 9.673], [8.974, 1.59, 1.675], [7.168, 7.645, 8.058], [2.276, 7.614, 0.924], [2.406, 2.709, 9.486], [8.134, 5.618, 6.75], [7.024, 7.729, 0.45], [1.272, 5.465, 10.166], [5.645, 9.532, 7.184], [7.421, 9.983, 4.554], [1.723, 0.118, 4.942], [4.691, 3.75, 5.461], [8.053, 0.075, 7.18], [8.98, 8.107, 6.331], [10.063, 3.901, 3.521], [0.324, 2.98, 1.0], [9.078, 9.354, 9.558], [6.923, 5.299, 9.143], [2.941, 10.133, 2.586]], "Si": [[4.37, 4.695, 6.686], [1.731, 6.088, 1.205], [2.757, 0.729, 3.851], [1.472, 9.975, 6.427], [3.974, 2.697, 9.117], [9.446, 6.526, 6.316], [5.186, 7.571, 4.143], [6.906, 6.029, 7.716]], "Ta": [[7.825, 0.835, 3.339], [6.271, 9.313, 1.31], [4.33, 9.884, 8.446], [3.007, 7.538, 6.594], [0.089, 2.331, 2.834], [7.333, 5.551, 0.614], [7.334, 9.055, 6.28], [2.12, 9.469, 1.031]]}}, "run_times": ["a learned potential's quench at 7 K/ps in LAMMPS, 4 melts to a run, 4 runs (399 to 401 atoms): 4,457 to 4,915 s each on 4 vCPUs (AMD EPYC).", "a learned potential's quench of 6 small cells in LAMMPS (77 atoms): 171 s on 4 vCPUs (AMD EPYC).", "r²SCAN relaxation, 6 runs (77 to 80 atoms): 36 to 76 s each on 16 vCPUs (AMD EPYC).", "r²SCAN single point, 6 runs (77 to 80 atoms): 6 to 15 s each on 16 vCPUs (AMD EPYC, Intel Xeon).", "HSE06 single point, 6 runs (77 to 80 atoms): 20 to 32 s each on 16 vCPUs (AMD EPYC, Intel Xeon)."]}